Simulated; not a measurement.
{"property": "how strain changes a point defect's energies", "host": "wurtzite GaN", "formula": "GaN", "defect": "In on a site of Ga", "symbol": "In_Ga", "method": "Plane-wave PAW DFT, in a supercell of 156 sites with one k-point away from Γ, Gaussian smearing of 0.01 eV and no symmetry, at 0 K and without vibrations, dispersion or spin–orbit coupling. Each charge starts from its own lowest site, structure and spin, which a search of many sites, rebonded shapes and random moves had found in r²SCAN and HSE06, without strain and with an older build. HSE06 relaxed the atoms to 0.005 eV/Å without strain, and to 0.01 at each strain of the series. DD-r²SCAN and r²SCAN each moved the atoms again, without strain. Each method has its own lattice and elastic constants, and its cutoff's middle is 510 eV in HSE06, 570 eV in DD-r²SCAN and 570 eV in r²SCAN. DD-r²SCAN is a dielectric-dependent global hybrid on r²SCAN, whose 18.4% of exact exchange is the inverse of r²SCAN's optical permittivity. G₀W₀ gives only the slope of the host's gap, on r²SCAN's orbitals and lattice and among 6×6×2 k-points, and warned that its gap or screening isn't converged. Each relaxed cell was searched for lower electronic states. A strained one starts from the unstrained structure and magnetic order, so another form may come lower under strain. Dipoles come from the stress less the perfect supercell's, averaged over the defect's own symmetry.", "known_error": "Against measurements, and as a share of their mean size, HSE06 missed the volumes of 12 dopants in Si, Ge, GaAs and diamond by 20% on average, the pressure shifts of 16 levels in Si, Ge, GaAs and InP by 19%, and the traceless dipoles of 6 defects in Si and diamond by 26%, with every clear sign right. Most of those levels' shifts are largely the band's own. No other host was checked, and so no oxide or nitride.", "definitions": "Strain and stress are positive in tension. The conventional cell's a lies along x and its b in the plane of x and y, and tensors are listed as xx, yy, zz, yz, xz and xy. The elastic dipole is minus the formation energy's slope in the strain, with the atoms' chemical potentials fixed. The relaxation volume is that energy's slope in the pressure, where 1 Å³ is 6.24 meV/GPa. It's the crystal's change of volume at a fixed number of sites. An atom's listed neighbours are only its nearest, and may leave out bonds that are over about a tenth longer. Under biaxial strain the crystal is a film on the named plane with a free face, and under uniaxial stress a bar along the named direction with free sides, both by linear elasticity. The values hold only for the printed form and its copies under the host's symmetry. Any form on an unlike site or along an unlike bond (basal instead of along c, or the reverse) wasn't strained, though it can lie close in energy and have slopes of the other sign.", "notes": [], "host_crystal": {"space_group": "P6_3mc", "a_b_c_Å": {"HSE06": [3.185, 3.185, 5.178], "DD-r²SCAN": [3.171, 3.171, 5.157], "r²SCAN": [3.184, 3.184, 5.184]}, "volume_per_atom_Å3": {"HSE06": 11.37, "DD-r²SCAN": 11.23, "r²SCAN": 11.38}, "bulk_modulus_GPa": {"HSE06": 199, "DD-r²SCAN": 209, "r²SCAN": 196}, "elastic_constants_in_HSE06_GPa": {"C11": 368, "C12": 134, "C13": 96, "C33": 402, "C44": 101, "C66": 117}, "band_gap_eV": {"HSE06": 3.22, "DD-r²SCAN": 3.81, "r²SCAN": 2.37}, "gap_under_pressure_meV_per_GPa": {"HSE06": 38.6, "DD-r²SCAN": 37.6, "r²SCAN": 35.7, "G₀W₀": 46.2}}, "states": [{"charge": 0, "net_spin_μB": 0, "structure_in_HSE06": {"point_group_within_0.1_Å": "3m", "in_words": "One In has 4 N at 2.10 to 2.11 Å, and lies on a site of Ga, which in the perfect crystal has 4 neighbours at a mean 1.95 Å.", "nearest_atoms_Å": ["In 0.00 0.00 0.00", "N 1.72 -0.99 -0.68", "N 0.00 1.99 -0.68", "N -1.72 -0.99 -0.68", "N 0.00 0.00 2.11"]}, "Bader_charges_and_volumes_in_HSE06": "In +1.59 e and 13.6 Å³; the perfect host's Ga +1.69 e and 9.1 Å³; the perfect host's N -1.69 e and 13.7 Å³", "elastic_dipole_eV": {"HSE06": [9.2, 9.2, 8.7, 0.0, 0.0, 0.0], "DD-r²SCAN": [9.6, 9.6, 9.2, 0.0, 0.0, 0.0], "r²SCAN": [9.3, 9.3, 8.9, 0.0, 0.0, 0.0]}, "relaxation_volume_Å3": {"HSE06": 7.3, "DD-r²SCAN": 7.3, "r²SCAN": 7.5}, "slopes_of_the_formation_energy": {"meV_per_%_of_biaxial_strain": {"(0 0 1)": {"HSE06": -141, "DD-r²SCAN": -148, "r²SCAN": -144}}, "meV_per_%_of_strain_under_uniaxial_stress": {"[1 0 0]": {"HSE06": -48, "DD-r²SCAN": -50, "r²SCAN": -49}}}}], "agreement_of_the_methods": "Each of the defect's volumes and slopes has 3 methods. Of the 3 that aren't close to zero, they agree on every sign, and their range is a median 4% of the largest size.", "series_in_HSE06": {"hydrostatic_pressure": {"volume_change_%": [-1.5, 0.0, 1.5], "pressure_GPa": [3.09, 0.0, -2.88], "band_gap_eV": [3.341, 3.225, 3.11], "charge_0": {"change_in_formation_energy_meV": [138, 0, -133], "mean_distance_from_In_to_its_4_nearest_N_Å": [2.094, 2.103, 2.112]}}, "biaxial_strain_on_(0 0 1)": {"strain_%": [-2.0, -1.0, 0.0, 1.0, 2.0], "stress_GPa": [-9.77, -4.71, 0.0, 4.37, 8.4], "volume_change_per_unit_strain": 1.52, "band_gap_eV": [3.321, 3.282, 3.225, 3.094, 2.944], "charge_0": {"change_in_formation_energy_meV": [287, 143, 0, -140, -276], "mean_distance_from_In_to_its_4_nearest_N_Å": [2.084, 2.093, 2.103, 2.113, 2.123]}}, "uniaxial_stress_along_[1 0 0]": {"strain_%": [-1.0, 0.0, 1.0], "stress_GPa": [-3.15, 0.0, 3.02], "volume_change_per_unit_strain": 0.52, "band_gap_eV": [3.206, 3.225, 3.166], "charge_0": {"change_in_formation_energy_meV": [48, 0, -49], "mean_distance_from_In_to_its_4_nearest_N_Å": [2.1, 2.103, 2.106]}}}, "run_times": ["HSE06 relaxation and search for lower states of the perfect supercell, in the DFT code (156 atoms): 30 s on one H200.", "HSE06 relaxation and search for lower states, in the DFT code (156 atoms): 29 s on one H200.", "HSE06 relaxations and searches for lower states under strain of the perfect supercell, in the DFT code, 3 runs (156 atoms): 46 to 88 s each on one H200.", "HSE06 relaxations and searches for lower states under strain, in the DFT code (156 atoms): 161 s on one H200.", "DD-r²SCAN relaxation and search for lower states of the perfect supercell, in the DFT code (156 atoms): 40 s on one H200.", "DD-r²SCAN relaxation and search for lower states, in the DFT code (156 atoms): 37 s on one H200.", "r²SCAN relaxation and search for lower states of the perfect supercell, in the DFT code (156 atoms): 181 s on 8 vCPUs (AMD EPYC).", "r²SCAN relaxation and search for lower states, in the DFT code (156 atoms): 311 s on 8 vCPUs (Intel Xeon)."]}